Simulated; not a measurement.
{"material": "F-43m GaSb(100) on I-42m Cu₂ZnSiTe₄(001)", "family": "junctions of semiconductors and insulators", "design": {"substrate": "Cu2ZnSiTe4", "film": "GaSb", "fit": 1}, "method": "One abrupt interface between two stoichiometric slabs in vacuum, at 0 K, with the film strained to the substrate. Indices are on the axes of each space group's standard setting. Each crystal was relaxed beforehand in r²SCAN+rVV10 in VASP. The learned potential PET-MAD ranked its faces and endings, and with D3 chose the arrangement, and but for magnetic metals and some other magnets set the film's thinning and inner displacements and each slab's far face, which DFT holds as they are. r²SCAN+rVV10 in our DFT code (PAW, 480 eV, dipole correction) relaxed up to 6 Å on each side of the interface, and the same atoms of each slab alone, for up to three pairs of endings. The values are those of the pair with the highest work of separation less the cost of its two cuts, which is the potential's less what the bare slabs gain in DFT. Band edges are those of the unstrained bulk crystals in HSE06, plus any spin–orbit shift from r²SCAN in VASP, lined up by the atoms' potentials in each slab's middle, and followed to the interface along any field there.", "check_against_measurements": {"summary": "The valence offsets were compared with published measurements on 103 pairs, whatever face was measured, and the conduction offsets on 40, many of them derived from measured gaps. They were 0.91 and 0.93 eV off (root mean square). Half of the valence offsets were within 0.38 eV, but 19 missed by over 1 eV, and the worst by 3.9 eV. Sorted afterwards, those with a face that is said to be made neutral by a partly filled plane, or with a warning of a field, did no better than predicting no change, and those with a gap of over 6 eV were about 1.2 eV off. The work and the dipole are unchecked. About a fifth of the library was added after this comparison: most of its magnets, ordered alloys and semimetals, every crystal of over 24 atoms, and those with Pr, Nd or a noble gas.", "properties": {"valence offset": {"bar": "missed, with a mean error in a change of 0.92 eV, against a bar of 0.35 and 1.76 for predicting no change", "least_change_taken_as_resolved": "0.95 eV"}, "conduction offset": {"bar": "missed, with a mean error in a change of 0.70 eV, against a bar of 0.35 and 1.42 for predicting no change", "least_change_taken_as_resolved": "0.95 eV"}}}, "warnings": ["Nothing tests how far the two crystals would react in time, or whether this interface could be grown. Other faces, endings or oxygen contents can give very different values."], "caution": "Some of these results are doubtful; see the notes after them.", "substrate": {"formula": "Cu2ZnSiTe4", "space_group": "I-42m", "lattice_lengths_A": [5.952, 5.952, 11.845], "face": "(001)", "cells_in_the_ending": 1, "outer_planes_before_relaxing": "Cu, Te₂ at 1.4 Å, ZnSi at 3.0 Å (the cut goes through a plane of Cu₂, and leaves it partly filled, with Cu)", "on_the_relaxed_bare_face": "each element's outermost atom lies at a depth of 0.0 Å for Cu, 0.2 Å for Te, 1.7 Å for Zn and 1.8 Å for Si", "hse06_gap_eV": 0.88, "r2scan_rvv10_gap_without_spin_orbit_coupling_eV": 0.5, "spin_orbit_coupling_included": true, "bare_ionisation_energy_eV": 4.71, "bare_electron_affinity_eV": 3.83}, "film": {"formula": "GaSb", "space_group": "F-43m", "lattice_lengths_A": [6.11, 6.11, 6.11], "face": "(100)", "cells_in_the_ending": 2, "outer_planes_before_relaxing": "Ga, Sb₂ at 1.5 Å", "on_the_relaxed_bare_face": "each element's outermost atom lies at a depth of 0.0 Å for Ga and 0.1 Å for Sb", "note": "The lattice lengths are the unstrained crystal's, and the bare levels the strained film's.", "hse06_gap_eV": 0.61, "r2scan_rvv10_gap_without_spin_orbit_coupling_eV": 0.49, "spin_orbit_coupling_included": true, "bare_ionisation_energy_eV": 4.24, "bare_electron_affinity_eV": 3.63}, "fit": "2 cells of GaSb(100) on 1 of Cu₂ZnSiTe₄(001), with [001] along [100], in 35.4 Å² and 64 atoms; the film is strained by −2.6% and −2.6% in the plane and +2.6% along its normal", "values": {"valence_offset_eV": 0.94, "conduction_offset_eV": 0.67, "work_of_separation_J_per_m2": 1.15, "shortest_distance_across_A": 2.5, "interface_dipole_eV": 0.47, "alignment": "a broken gap (type III), with the lower conduction edge in Cu₂ZnSiTe₄ and the higher valence edge in GaSb"}, "standard_errors": {"valence_offset_eV": 0.2, "conduction_offset_eV": 0.2, "interface_dipole_eV": 0.2}, "definitions": {"valence_offset_eV": "The film's valence edge less the substrate's.", "conduction_offset_eV": "The film's conduction edge less the substrate's.", "work_of_separation_J_per_m2": "The energy to part the interface into two relaxed slabs, with the film still strained.", "shortest_distance_across_A": "The shortest distance between an atom of the substrate and one of the film.", "interface_dipole_eV": "How far joining raises the film's levels against the substrate's, from where a common vacuum level puts them.", "standard_errors": "Rough allowances for tied endings, a field in a slab, charge in r²SCAN's bands or a semimetal's gap on the k-mesh. They aren't statistical, and leave out the method's own error."}, "search": ["the learned potential PET-MAD, with D3's dispersion, relaxed 32 placings of 2 pairs of endings, and has a work of separation of 1.16 J/m² for this one", "Cu₂ZnSiTe₄ ends, before relaxing and in one cell of its face, in Cu, Te₂ at 1.4 Å, ZnSi at 3.0 Å (the cut goes through a plane of Cu₂, and leaves it partly filled, with Cu)", "GaSb(100) is made neutral by a partly filled outer plane, and ends, before relaxing and in 2 cells of its face, in Ga, Sb₂ at 1.5 Å"], "other_endings": ["in the same DFT with GaSb ending in Sb, Ga₂ at 1.5 Å, which ranks 0.68 J/m² behind: valence offset +0.71 eV, conduction offset +0.45 eV, dipole +0.90 eV and work of separation 0.68 J/m², with a bare ionisation energy of 4.89 eV for GaSb and Ga–Cu nearest across (its joined cell's furthest atom, of Sb, moved 0.54 Å; less sure, for a field in a slab, next to no gap in the joined cell, states deep in a bare slab's gap and a rearranged bare slab)"], "bonding": "shortest distance across 2.50 Å (Sb–Cu, the film's atom first); contacts within 1.17 times their covalent radii and 0.7 Å of both atoms' shortest: Sb–Cu 5.6 per nm² at 2.50 Å, Ga–Te 5.6 per nm² at 2.77 Å", "structure": {"cell_A": [[5.952, 0.0, 0.0], [0.0, 5.952, 0.0], [0.0, 0.0, 60.48]], "symbols": "Cu Te Te Zn Si Te Te Cu Cu Te Te Zn Si Te Te Cu Cu Te Te Zn Si Te Te Cu Cu Te Te Zn Si Te Te Cu Ga Sb Sb Ga Ga Sb Sb Ga Ga Sb Sb Ga Ga Sb Sb Ga Ga Sb Sb Ga Ga Sb Sb Ga Ga Sb Sb Ga Ga Sb Sb Ga", "substrate_atoms": 32, "positions_from_the_learned_potential_A": [[2.96, 0.04, 7.13], [1.22, 4.36, 7.26], [4.75, 1.61, 7.26], [2.97, 2.97, 8.76], [5.95, 5.95, 8.84], [4.49, 4.51, 10.36], [1.46, 1.44, 10.36], [5.95, 2.98, 11.79], [2.98, 5.95, 11.79], [4.42, 1.54, 13.22], [1.54, 4.42, 13.22], [5.95, 5.95, 14.75], [2.98, 2.98, 14.75], [1.54, 1.54, 16.29], [4.42, 4.42, 16.29], [2.98, 5.95, 17.71], [5.95, 2.98, 17.71], [1.44, 4.51, 19.14], [4.51, 1.44, 19.14], [2.98, 2.98, 20.68], [5.95, 5.95, 20.68], [4.51, 4.51, 22.21], [1.44, 1.44, 22.21], [5.95, 2.98, 23.64], [2.98, 5.95, 23.64], [4.42, 1.54, 25.08], [1.53, 4.41, 25.08], [5.95, 5.95, 26.58], [2.98, 2.97, 26.61], [1.5, 1.52, 28.15], [4.45, 4.42, 28.15], [0.0, 2.97, 29.6], [5.95, 2.95, 53.35], [1.75, 1.21, 53.21], [4.21, 4.71, 53.21], [5.95, 5.94, 51.57], [2.98, 2.96, 51.58], [1.48, 4.44, 49.97], [4.47, 1.48, 49.97], [5.95, 2.96, 48.41], [2.97, 5.94, 48.41], [1.48, 1.47, 46.84], [4.46, 4.45, 46.84], [5.95, 5.94, 45.27], [2.97, 2.96, 45.27], [1.48, 4.45, 43.7], [4.46, 1.47, 43.7], [5.95, 2.96, 42.14], [2.97, 5.94, 42.14], [1.48, 1.47, 40.57], [4.46, 4.45, 40.57], [5.95, 5.94, 39.0], [2.97, 2.96, 39.0], [1.48, 4.45, 37.43], [4.46, 1.47, 37.43], [5.95, 2.96, 35.86], [2.97, 5.94, 35.86], [1.5, 1.48, 34.31], [4.45, 4.45, 34.31], [5.95, 5.94, 32.76], [2.97, 2.97, 32.7], [1.35, 4.36, 31.17], [4.6, 1.57, 31.17], [2.97, 5.95, 29.92]], "relaxed_positions_A": [[2.96, 0.04, 7.13], [1.22, 4.36, 7.26], [4.75, 1.61, 7.26], [2.97, 2.97, 8.76], [5.95, 5.95, 8.84], [4.49, 4.51, 10.36], [1.46, 1.44, 10.36], [5.95, 2.98, 11.79], [2.98, 5.95, 11.79], [4.42, 1.54, 13.22], [1.54, 4.42, 13.22], [5.95, 5.95, 14.75], [2.98, 2.98, 14.75], [1.54, 1.54, 16.29], [4.42, 4.42, 16.29], [2.98, 5.95, 17.71], [5.95, 2.98, 17.71], [1.44, 4.51, 19.14], [4.51, 1.44, 19.14], [2.98, 2.98, 20.68], [5.95, 5.95, 20.68], [4.51, 4.51, 22.21], [1.44, 1.44, 22.21], [5.95, 2.98, 23.64], [2.98, 5.95, 23.64], [4.42, 1.54, 25.06], [1.53, 4.41, 25.07], [5.95, 5.95, 26.58], [2.98, 2.97, 26.62], [1.5, 1.51, 28.16], [4.45, 4.43, 28.16], [-0.0, 2.97, 29.58], [5.95, 2.95, 53.33], [1.76, 1.21, 53.19], [4.21, 4.71, 53.19], [5.95, 5.94, 51.55], [2.98, 2.97, 51.55], [1.48, 4.44, 49.94], [4.48, 1.49, 49.94], [5.95, 2.97, 48.38], [2.97, 5.94, 48.38], [1.49, 1.48, 46.82], [4.46, 4.46, 46.82], [5.95, 5.94, 45.25], [2.97, 2.97, 45.25], [1.49, 4.46, 43.68], [4.46, 1.48, 43.68], [5.95, 2.97, 42.11], [2.97, 5.94, 42.11], [1.49, 1.48, 40.54], [4.46, 4.46, 40.54], [5.95, 5.94, 38.98], [2.97, 2.97, 38.98], [1.49, 4.46, 37.41], [4.46, 1.48, 37.41], [5.95, 2.97, 35.84], [2.97, 5.94, 35.84], [1.5, 1.49, 34.28], [4.45, 4.45, 34.29], [5.95, 5.94, 32.75], [2.97, 2.97, 32.68], [1.34, 4.37, 31.15], [4.61, 1.57, 31.15], [2.97, 5.95, 29.94]], "largest_force_eV_per_A": 0.01}, "notes_on_the_results": {"known_limit": "Our DFT code often warns that a k-mesh, which is shifted off Γ, lacks the crystal's symmetry. For 107 bulk crystals with that warning, the HSE06 gaps were within 0.1 eV of VASP's. Its effect on the slabs is untested. ", "warnings": ["Cu₂ZnSiTe₄'s bare levels, and so the dipole, are those of its partly filled plane, and may be far from a real surface's. So may the line-up, where the crystals hardly bond.", "GaSb's bare levels, and so the dipole, are those of its partly filled plane, and may be far from a real surface's. So may the line-up, where the crystals hardly bond.", "In r²SCAN's narrower gaps the two crystals' bands overlap, so charge that passes between them may make the offsets too small.", "Alone, the slab of Cu₂ZnSiTe₄ has rearranged, moving an atom of Cu by 1.2 Å. Its bare levels are that slab's, and the work is measured against it.", "Alone, the slab of GaSb has rearranged, moving an atom of Ga by 1.4 Å. Its bare levels are that slab's, and the work is measured against it."]}, "run_times": ["structure search with the learned potential PET-MAD and D3 (64 atoms): 280 s on 16 vCPUs (AMD EPYC).", "r²SCAN+rVV10 potentials and edges of a bulk crystal in our DFT code, 2 runs (2 to 8 atoms): 4 to 8 s each on 16 vCPUs (AMD EPYC).", "HSE06 band edges of a bulk crystal in our DFT code, 2 runs (2 to 8 atoms): 8 to 17 s each on 16 vCPUs (AMD EPYC).", "r²SCAN+rVV10 relaxation of a slab in our DFT code, 5 runs (32 to 64 atoms): 52 to 534 s each on 16 vCPUs (AMD EPYC, Intel Xeon).", "r²SCAN+rVV10 single point of a slab in our DFT code, 5 runs (32 to 64 atoms): 25 to 215 s each on 16 vCPUs (AMD EPYC, Intel Xeon)."]}